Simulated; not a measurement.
{"series": "Wet etching by OH⁻ with N(CH₃)₄⁺, with 3 further water molecules: SiF₃ bound to a bridging C", "what_changes": "the group that leaves", "about": "These values are gathered from the members' own records, and the series may have further members that aren't given here. A pair of members is compared in the methods that have both. The methods disagree on it if two put it in opposite orders, each by more than any stated margin, and it's otherwise too close to tell if one is within that margin. Signs are counted likewise. A percentage is null where the mean size is within the margin. Agreement between methods doesn't show that they're right.", "quantities": [{"quantity": "the free-energy barrier at 25 °C, in kJ/mol, as the largest rise from the separate reactants, their complex or an intermediate", "methods_and_checks": ["Each cluster is a free molecule, whose name gives the bond that breaks after a dash, or as atoms 1 and 2 of its SMILES, and one step's rate isn't a film's etch rate. The functionals' values are def2-TZVPD single points by PySCF 2.15.1, in SMD water unless another continuum is named, on B3LYP-D4's structures, which a learned potential proposed, and with B3LYP-D4's vibrations. Any CCSD(T) is Psi4 1.11's DLPNO, with MP2's correction to the basis limit and ωB97M-V's solvation. The separate reactants are the cluster alone, and the etchant with its waters, each at 1 mol/L but for water, which is pure. Every method's barrier is along the path whose top is the lowest found by ωB97M-V, though it may start from a minimum beside that path, and every method's highest free energy is on that same path, which needn't be the lowest by the other methods. These calculations missed their check against measurements. ωB97M-V's barriers are 13 kJ/mol (17%) off on average for molecules in water, and order 49 of 53 clearly different pairs rightly, but its differences are about as far off as the measured ones are large. Against films' etch rates it's 27 kJ/mol (30%) off for Si, Ge and their compounds, and 44 (54%) too low for metals' oxides. It orders only 24 of 35 clear pairs of films rightly, and wrongly makes nitride faster than silica in dilute HF, and Ge slower than Si in H₂O₂.", "Water's own path also runs in such a bath, so a barrier above water's doesn't mean that this etchant slows the step.", "The etchant's parts start together, and the cost of bringing them together from a dilute bath is left out."], "members": [{"member": "SiF₃–CH₃", "note": "Associative. Its zero leaves out the coming together of C₄H₁₂N⁺ and OH⁻ from a dilute bath, whose free energy is +6 kJ/mol by ωB97M-V at 1 mol/L, from three waters round each.", "ωB97M-V": 145.8, "PBE0-D3(BJ)": 142.6, "r²SCAN-D4": 131.0, "LC-ωPBE-D3(BJ)": 146.5, "ωB97M-V in C-PCM": 148.2}, {"member": "SiF₃–CH₂SiH₃", "note": "Associative. Its zero leaves out the coming together of C₄H₁₂N⁺ and OH⁻ from a dilute bath, whose free energy is +6 kJ/mol by ωB97M-V at 1 mol/L, from three waters round each.", "ωB97M-V": 140.5, "PBE0-D3(BJ)": 134.7, "r²SCAN-D4": 124.2, "LC-ωPBE-D3(BJ)": 141.8, "ωB97M-V in C-PCM": 135.8}], "agreement": {"margin": 4.0, "all methods": {"on_each_member's_sign": {"agree": 2, "disagree": 0}, "on_each_pair's_order": {"agree": 1, "disagree": 0}}, "PBE0-D3(BJ) against ωB97M-V": {"on_each_member's_sign": {"agree": 2, "disagree": 0}, "on_each_pair's_order": {"agree": 1, "disagree": 0}, "mean_difference": -4.5, "mean_absolute_difference_as_percent_of_the_mean_size": 3.1, "mean_absolute_difference_in_changes_between_members_as_percent_of_their_mean_size": 49.1}, "r²SCAN-D4 against ωB97M-V": {"on_each_member's_sign": {"agree": 2, "disagree": 0}, "on_each_pair's_order": {"agree": 1, "disagree": 0}, "mean_difference": -15.6, "mean_absolute_difference_as_percent_of_the_mean_size": 10.9, "mean_absolute_difference_in_changes_between_members_as_percent_of_their_mean_size": 28.3}, "LC-ωPBE-D3(BJ) against ωB97M-V": {"on_each_member's_sign": {"agree": 2, "disagree": 0}, "on_each_pair's_order": {"agree": 1, "disagree": 0}, "mean_difference": 1.0, "mean_absolute_difference_as_percent_of_the_mean_size": 0.7, "mean_absolute_difference_in_changes_between_members_as_percent_of_their_mean_size": 11.3}, "ωB97M-V in C-PCM against ωB97M-V": {"on_each_member's_sign": {"agree": 2, "disagree": 0}, "on_each_pair's_order": {"agree": 1, "disagree": 0}, "mean_difference": -1.15, "mean_absolute_difference_as_percent_of_the_mean_size": 2.5, "mean_absolute_difference_in_changes_between_members_as_percent_of_their_mean_size": 134.0}}}, {"quantity": "the path's highest free energy above the separate reactants at 25 °C, in kJ/mol", "methods_and_checks": ["Each cluster is a free molecule, whose name gives the bond that breaks after a dash, or as atoms 1 and 2 of its SMILES, and one step's rate isn't a film's etch rate. The functionals' values are def2-TZVPD single points by PySCF 2.15.1, in SMD water unless another continuum is named, on B3LYP-D4's structures, which a learned potential proposed, and with B3LYP-D4's vibrations. Any CCSD(T) is Psi4 1.11's DLPNO, with MP2's correction to the basis limit and ωB97M-V's solvation. The separate reactants are the cluster alone, and the etchant with its waters, each at 1 mol/L but for water, which is pure. Every method's barrier is along the path whose top is the lowest found by ωB97M-V, though it may start from a minimum beside that path, and every method's highest free energy is on that same path, which needn't be the lowest by the other methods. These calculations missed their check against measurements. ωB97M-V's barriers are 13 kJ/mol (17%) off on average for molecules in water, and order 49 of 53 clearly different pairs rightly, but its differences are about as far off as the measured ones are large. Against films' etch rates it's 27 kJ/mol (30%) off for Si, Ge and their compounds, and 44 (54%) too low for metals' oxides. It orders only 24 of 35 clear pairs of films rightly, and wrongly makes nitride faster than silica in dilute HF, and Ge slower than Si in H₂O₂.", "Water's own path also runs in such a bath, so a barrier above water's doesn't mean that this etchant slows the step.", "The etchant's parts start together, and the cost of bringing them together from a dilute bath is left out."], "members": [{"member": "SiF₃–CH₃", "ωB97M-V": 91.1, "PBE0-D3(BJ)": 97.7, "r²SCAN-D4": 84.7, "LC-ωPBE-D3(BJ)": 95.2, "ωB97M-V in C-PCM": 85.6}, {"member": "SiF₃–CH₂SiH₃", "ωB97M-V": 77.4, "PBE0-D3(BJ)": 82.1, "r²SCAN-D4": 68.8, "LC-ωPBE-D3(BJ)": 82.9, "ωB97M-V in C-PCM": 66.8}], "agreement": {"margin": 4.0, "all methods": {"on_each_member's_sign": {"agree": 2, "disagree": 0}, "on_each_pair's_order": {"agree": 1, "disagree": 0}}, "PBE0-D3(BJ) against ωB97M-V": {"on_each_member's_sign": {"agree": 2, "disagree": 0}, "on_each_pair's_order": {"agree": 1, "disagree": 0}, "mean_difference": 5.65, "mean_absolute_difference_as_percent_of_the_mean_size": 6.7, "mean_absolute_difference_in_changes_between_members_as_percent_of_their_mean_size": 13.9}, "r²SCAN-D4 against ωB97M-V": {"on_each_member's_sign": {"agree": 2, "disagree": 0}, "on_each_pair's_order": {"agree": 1, "disagree": 0}, "mean_difference": -7.5, "mean_absolute_difference_as_percent_of_the_mean_size": 8.9, "mean_absolute_difference_in_changes_between_members_as_percent_of_their_mean_size": 16.1}, "LC-ωPBE-D3(BJ) against ωB97M-V": {"on_each_member's_sign": {"agree": 2, "disagree": 0}, "on_each_pair's_order": {"agree": 1, "disagree": 0}, "mean_difference": 4.8, "mean_absolute_difference_as_percent_of_the_mean_size": 5.7, "mean_absolute_difference_in_changes_between_members_as_percent_of_their_mean_size": 10.2}, "ωB97M-V in C-PCM against ωB97M-V": {"on_each_member's_sign": {"agree": 2, "disagree": 0}, "on_each_pair's_order": {"agree": 1, "disagree": 0}, "mean_difference": -8.05, "mean_absolute_difference_as_percent_of_the_mean_size": 9.6, "mean_absolute_difference_in_changes_between_members_as_percent_of_their_mean_size": 37.2}}}]}